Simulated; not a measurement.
{"formula": "TlIrF6", "space_group": "R-3", "property": "magnetic ground state among collinear orders", "method": {"name": "r²SCAN", "program": "dft", "known_error": "On insulators without a U in our tests, it told rightly whether a magnet has a net moment or is an antiferromagnet in 124 of 135, missed measured ordered moments by 0.4 μB on average, and gave an order to 9 of 22 that really have none. Its competing phases and elements may have used any of our builds. Put on one zero, their energies agreed within 0.13 meV per atom in nine of ten, but about one magnetic run in fifty ended in another state."}, "notes": ["The moments are spins alone, and a site's is that within a sphere whose radius is about 0.4 of its atom's shortest bond. That holds only a third to three quarters of a 4d or 5d ion's spin.", "The values with spin–orbit coupling rest on a further run, with no atom moved and the spins started along c. All the others leave it out.", "The magnetic orders were compared without spin–orbit coupling, which is strong on Ir, and can change which is lowest."], "caution": "Some of these results are doubtful; see the notes after them.", "values": {"magnetic_order": "ferromagnetic", "kind_of_order_is_decided_in_this_method": false, "net_moment_μB_per_formula_unit": 2.0, "magnetisation_T": 0.19, "site_moments_μB": {"Ir": 0.88, "F": [0.15, 0.08]}, "with_spin_orbit": {"sizes_of_spin_moments_μB": {"Ir": 0.77, "F": 0.09}, "net_spin_moment_μB_per_formula_unit": 1.77}, "without_it_on_the_same_k_points": {"sizes_of_spin_moments_μB": {"Ir": 0.88, "F": 0.1}, "net_spin_moment_μB_per_formula_unit": 2.0}, "list_of_orders_from_another_structure_or_filling": [{"order": "parallel spins", "energy_meV_per_magnetic_atom": 0}, {"order": "spins opposed in 1/3 of the Ir–Ir pairs at 5.05 Å", "energy_meV_per_magnetic_atom": 0.1}, {"order": "spins opposed in all of the Ir–Ir pairs at 5.05 Å", "energy_meV_per_magnetic_atom": 0.1}, {"order": "spins opposed in 2/3 of the Ir–Ir pairs at 5.05 Å", "energy_meV_per_magnetic_atom": 0.2}]}, "structure": {"cell": {"a": 7.556, "c": 7.565}, "sites": [["Tl", "3a", 0, 0, 0], ["Ir", "3b", 0, 0, 0.5], ["F", "18f", 0.0557, 0.2228, 0.6497]], "relaxed_in": "r²SCAN", "starting_structure": "a guess, made by putting other elements into another crystal's structure, and relaxing or resizing it with learned potentials"}, "ground_state": {"method": "r²SCAN", "program": "dft", "energy_above_hull_meV_per_atom": 0}, "notes_on_the_results": {"notes": ["By their coarse meshes of k-points, the list's energies can be several meV off.", "The runs in the list of orders had another structure, spin state or filling of the orbitals than the ground state, so their energies don't measure the coupling of its spins.", "The lowest orders that were compared lie within 1 meV per magnetic atom of each other, so in this method the crystal would order only below about 10 K, if at all, unless other pairs of spins couple more strongly.", "Learned potentials relaxed some other structures of this formula and put them higher, and DFT didn't calculate them, so one may still be lower.", "The magnetic order is undecided, since the lowest states are too close to rank with confidence. One of them has opposed spins and no net moment, and the values are for another.", "This is the lowest state found from six collinear starts. The list's distances and energies, per Ir, are from rougher runs with fewer k-points, on the structure to which parallel spins first relaxed. With the two compared states relaxed and with the full k-points, the best other state (spins opposed in 2/3 of the pairs at 5.05 Å) lies 0.4 meV per Ir higher. The list leaves out further states, from +0.6 up.", "Parallel spins gain 25 meV per Ir by a distortion that changes the crystal's symmetry, to which an opposed order led, and the comparison allows for that.", "A distortion to a lower symmetry strains the crystal by up to 2.0% and shifts atoms by up to 0.05 Å, which is averaged out in the structure that is given. Before that averaging, Ir has 6 F (2 at 1.86 and 4 at 1.91 Å).", "Without a U, the gap in r²SCAN of a compound with moments on an open d shell can be several times too narrow."]}}